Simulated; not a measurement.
{"property": "nucleation of a metal on a surface: a small cluster, flat against heaped", "metal": "Pd", "atoms": 2, "substrate": "bare tetragonal W₂N(001), of the β-Mo₂N type", "series": ["Pd clusters on bare tetragonal W₂N(001), of the β-Mo₂N type, by the number of atoms", "Clusters of 2 atoms on bare tetragonal W₂N(001), of the β-Mo₂N type, by the metal", "Clusters of 2 Pd atoms, by the substrate"], "slab": "The slab was cut from the bulk crystal, with 4 atomic layers. The lowest 2 are held at the bulk's places. Its cell has 96 atoms. This ordered crystal is a model of the cubic phase, whose N atoms are disordered. So a structure in which the slab's atoms have moved far can count some of that gain as binding.", "method": "Plane-wave PAW DFT, with a dipole correction, a 3×3 k-mesh and 0.15 eV of Gaussian smearing, from which the energies are extrapolated to none. PBEsol (cutoff 510 eV) chose the structures. r²SCAN+rVV10 (510 eV) and RPBE (510 eV) relaxed those again wherever they give a value, with no wider search. All are on r²SCAN+rVV10's lattice. In the DFT code each final energy had a search for lower electronic states with collinear spins, which doesn't try every magnetic order. There is no spin–orbit, zero-point or thermal term, and no vibrations were calculated. The free atom is in each method's lowest state, which needn't be the real atom's.", "search": "The learned potentials PET-MAD-S v1.6.0 and PET-OMat-S v1.0.0 (with D3) and a third one relaxed 382 random, grown and altered starts, and any that split or came within 4.3 Å of its periodic image was dropped. PBEsol at 450 eV on a 2×2 k-mesh shifted off Γ began to relax 8 of their low structures, and went on with 6, of which 2 had the full settings. A potential also chose some of the relaxations' steps, but every structure here ends on DFT's own forces (at most 0.06 eV/Å, or 0.08 in the other relaxed methods).", "definitions": "A cluster is heaped if an atom sits on top of others, or stands over 1.2 Å above one and clearly further from the slab, so an upright one counts. Any other is called flat, and can be tilted, puckered or even three-dimensional. Either may be a saddle. One under which a bond of the slab has parted counts apart, as reacted. Reactions, alloying and defects weren't searched for. But for their difference, the energies are of the lower of flat and heaped, and a positive binding is a gain.", "known_errors": "This method missed our own marks against measurements. In r²SCAN+rVV10, dimers' binding on metals had a median error of 47% (0.09 eV; always guessing the measured median gives 34%), too strong in 6 of 14, with the right sign in 10 of 11 changes over 0.1 eV. Lone atoms' binding, nearly all on metals, had a median error of 26% (0.53 eV; always guessing the measured median gives 15%), too strong in 21 of 26, with the right sign in 48 of 62 changes over 0.1 eV. Whether the flat cluster of six is the lower gave the observed wetting in 50 of 59 pairs, and wrongly said 'wets' in 9 and 'does not wet' in 0, while guessing that metals alone are wetted gets 50. No nitride, silica or passivated face was among these. A search of twice the effort from another seed, on 25 random pairs of this sort, ended over 0.1 eV lower for 8 of 129 structures and as much higher for 1 (by at most 1.2 eV, or 11% of that one's binding against free atoms). It found 6 forms that the first hadn't, and missed 3. With a denser mesh (and a metal one layer thicker) or a wider sheet, the binding per atom of 12 clusters of four against free atoms moved by at most 0.09 eV (2%). Heaped less flat moved by at most 0.11 eV (10% of its mean size), but for one case whose new search missed the lowest heap, by 2.0 eV.", "doubts": ["Bulk Pd is magnetic in r²SCAN+rVV10 and RPBE, which the real metal isn't.", "Some of these results are doubtful; see the notes after them."], "energies_eV": {"binding per atom, against lone adatoms": {"PBEsol": -0.68, "r²SCAN+rVV10": -0.59, "RPBE": -0.64}, "binding of the last atom, against a lone adatom": {"PBEsol": -1.36, "r²SCAN+rVV10": -1.18, "RPBE": -1.27}, "energy per atom over the bulk metal": {"PBEsol": 0.28, "r²SCAN+rVV10": 0.22, "RPBE": 0.02}, "binding per atom, against free atoms": {"PBEsol": 4.16, "r²SCAN+rVV10": 4.22, "RPBE": 3.07}}, "agreement_on_the_sign": {"binding per atom, against lone adatoms": "all 3 methods agree"}, "changes_of_form": ["Of the flat structures that PBEsol followed, 4 fell apart. So the one that is given may be barely stable, or a saddle."], "forms_not_found": {"heaped": "Of the heaped structures that PBEsol followed, 2 became flat."}, "reacted_over_the_lowest_intact_in_PBEsol_eV": -1.17, "structures_in_PBEsol": {"surface_cell_ang": [[12.1, 0.0], [0.0, 12.1]], "flat": {"shape": "a line", "raised_atoms": 0, "distances_between_neighbours_ang": [2.51], "each_atom's_nearest_in_the_slab_ang": ["W 2.57, W 2.61, N 2.67", "W 2.57, W 2.61, N 2.67"], "heights_over_the_clean_slab's_highest_atom_but_H_ang": [1.81, 1.81], "largest_move_of_a_slab_atom_but_H_ang": 0.15, "bader_charge_e": -0.61, "atoms'_Hirshfeld_moments_muB": [0.0, 0.0], "moment_of_the_cell_muB": 0.0, "work_function_eV": 4.06, "binding_within_the_cluster_lifted_off_and_frozen_eV": 1.5, "binding_of_that_frozen_cluster_to_the_slab_eV": 6.83, "distance_to_its_periodic_image_ang": 9.6, "atoms_from_its_middle_ang": ["Pd -0.03 -1.26 0.00", "Pd 0.03 1.26 0.00"], "nearest_slab_atoms_ang": ["W 1.55 -1.41 -2.02", "W -1.55 1.42 -2.02", "W 1.47 1.52 -2.16", "W -1.47 -1.52 -2.16", "N 0.01 -3.08 -1.95", "N -0.01 3.08 -1.95"]}, "reacted": {"shape": "a line", "distances_between_neighbours_ang": [2.67], "each_atom's_nearest_in_the_slab_ang": ["W 2.66, W 2.71, W 2.71, W 2.84", "N 2.03"], "heights_over_the_clean_slab's_highest_atom_but_H_ang": [1.44, 1.17], "slab_bonds_parted": {"N–W": 3}, "largest_move_of_a_slab_atom_but_H_ang": 2.03, "bader_charge_e": -0.86, "atoms'_Hirshfeld_moments_muB": [0.0, 0.0], "moment_of_the_cell_muB": 0.0, "work_function_eV": 4.24, "distance_to_its_periodic_image_ang": 9.4, "atoms_from_its_middle_ang": ["Pd -0.01 1.33 0.14", "Pd 0.01 -1.33 -0.14"], "nearest_slab_atoms_ang": ["N 0.02 -3.36 -0.25", "W -1.53 0.00 -1.68", "W 1.68 0.12 -1.52", "W -1.42 2.90 -1.56", "W 1.45 -3.30 -1.56", "W 1.51 2.91 -1.67", "W -1.48 -3.37 -1.47", "W 0.00 -1.65 -3.41", "N -3.06 1.44 -1.37"]}}, "lone_adatom": {"binding_against_the_free_atom_eV": {"PBEsol": 4.84, "r²SCAN+rVV10": 4.81, "RPBE": 3.7}, "in_PBEsol": {"each_atom's_nearest_in_the_slab_ang": ["W 2.70, W 2.70, W 2.77, W 2.78"], "heights_over_the_clean_slab's_highest_atom_but_H_ang": [1.48], "largest_move_of_a_slab_atom_but_H_ang": 0.06, "bader_charge_e": -0.54, "atoms'_Hirshfeld_moments_muB": [0.0], "moment_of_the_cell_muB": 0.0, "work_function_eV": 4.06}}, "free_atom's_unpaired_electrons": {"PBEsol": 0.0, "r²SCAN+rVV10": 0.0, "RPBE": 0.0}, "bulk_metal_cohesive_energy_eV": {"PBEsol": 4.44, "r²SCAN+rVV10": 4.44, "RPBE": 3.09}, "clean_slab_in_PBEsol": {"work_function_eV": 4.0}, "notes_on_the_results": {"doubts": ["With 2 Pd a reacted structure lies lower in PBEsol, so the intact ones that the energies use are only metastable.", "The clean slab is magnetic in r²SCAN+rVV10, which may be an artefact, and the energies there include whatever of that magnetism the metal quenches."]}, "run_times": ["relaxations with a learned potential, and not DFT, 4 runs (97 to 98 atoms): 1 to 14 s each on one shared H100.", "search for a cluster's structures on the learned potential PET-MAD-S v1.6.0, 2 runs (97 to 98 atoms): 338 to 864 s each on 8 vCPUs (AMD EPYC).", "search for a cluster's structures on the learned potential PET-OMat-S v1.0.0, 2 runs (97 to 98 atoms): 183 to 507 s each on 8 vCPUs (AMD EPYC).", "PBEsol points of a first look at a cluster, in the DFT code, 3 runs (97 to 98 atoms): 104 to 121 s each on 8 vCPUs (AMD EPYC, AMD EPYC 9755).", "PBEsol points of a first look at a cluster (first steps chosen on PET-MAD-S v1.6.0, corrected to them), in the DFT code, 3 runs (97 to 98 atoms): 111 to 152 s each on 8 vCPUs (AMD EPYC, Intel Xeon).", "PBEsol points of a first look at a cluster (first steps chosen on PET-OMat-S v1.0.0, corrected to them), in the DFT code, 5 runs (97 to 98 atoms): 106 to 212 s each on 8 vCPUs (AMD EPYC, AMD EPYC 9755, Intel Xeon).", "PBEsol points that relax a cluster (first steps chosen on PET-OMat-S v1.0.0, corrected to them), in the DFT code, 4 runs (98 atoms): 100 to 709 s each on 8 vCPUs (AMD EPYC, Intel Xeon).", "PBEsol points that relax a cluster (first steps chosen on PET-MAD-S v1.6.0, corrected to them), in the DFT code, 2 runs (97 to 98 atoms): 211 to 524 s each on 8 vCPUs (AMD EPYC 9755, Intel Xeon).", "PBEsol points that relax a cluster, with the search for lower states, in the DFT code (98 atoms): 746 s on 32 vCPUs (AMD EPYC).", "PBEsol points that relax a cluster, with the search for lower states (first steps chosen on PET-OMat-S v1.0.0, corrected to them), in the DFT code (98 atoms): 478 s on 32 vCPUs (AMD EPYC).", "r²SCAN+rVV10 points that relax a cluster, with the search for lower states, in the DFT code (98 atoms): 1,747 s on 32 vCPUs (AMD EPYC).", "RPBE points that relax a cluster, with the search for lower states, in the DFT code (98 atoms): 515 s on 32 vCPUs (AMD EPYC).", "PBEsol single points of a cluster lifted off its slab, with the search for lower states, in the DFT code (2 atoms): 35 s on 8 vCPUs (AMD EPYC).", "r²SCAN+rVV10 relaxation of a clean slab (96 atoms): 3,989 s on 16 vCPUs (AMD EPYC).", "PBEsol relaxation of a clean slab, 2 runs (96 atoms): 215 to 788 s each on 16 vCPUs (AMD EPYC).", "test of whether clusters break a slab's bonds, on the learned potential PET-MAD-S v1.6.0 (100 atoms): 280 s on 4 vCPUs (AMD EPYC).", "test of whether clusters break a slab's bonds, on the learned potential PET-OMat-S v1.0.0 (100 atoms): 191 s on 4 vCPUs (AMD EPYC).", "drawing of a cluster's random starts, 14 runs (97 to 102 atoms): 3 to 6 s each on 4 vCPUs (AMD EPYC, Intel Xeon).", "PBEsol points that relax a cluster, with the search for lower states (first steps chosen on PET-MAD-S v1.6.0, corrected to them), in the DFT code (97 atoms): 525 s on 32 vCPUs (Intel Xeon).", "r²SCAN+rVV10 points that relax a cluster, with the search for lower states (first steps chosen on PET-MAD-S v1.6.0, corrected to them), in the DFT code (97 atoms): 5,020 s on 32 vCPUs (Intel Xeon).", "RPBE relaxation of a clean slab, 2 runs (96 atoms): 201 to 962 s each on 16 vCPUs (AMD EPYC).", "RPBE points that relax a cluster, with the search for lower states (first steps chosen on PET-MAD-S v1.6.0, corrected to them), in the DFT code (97 atoms): 522 s on 32 vCPUs (Intel Xeon).", "PBEsol single point of a clean slab, with the search for lower states, in the DFT code (96 atoms): 452 s on 16 vCPUs (AMD EPYC).", "PBEsol states of a free atom in the DFT code (1 atoms): 21 s on 8 vCPUs (AMD EPYC).", "PBEsol relaxation of a bulk metal in the DFT code (1 atoms): 9 s on 8 vCPUs (AMD EPYC).", "single point of the clean slab, with no result as it ran out of memory: 1,421 s on 16 vCPUs (AMD EPYC).", "r²SCAN+rVV10 single point of a clean slab, with the search for lower states, in the DFT code (96 atoms): 1,662 s on 32 vCPUs (AMD EPYC).", "r²SCAN+rVV10 states of a free atom in the DFT code (1 atoms): 108 s on 8 vCPUs (AMD EPYC).", "r²SCAN+rVV10 relaxation of a bulk metal in the DFT code (1 atoms): 13 s on 8 vCPUs (AMD EPYC).", "RPBE single point of a clean slab, with the search for lower states, in the DFT code (96 atoms): 807 s on 16 vCPUs (AMD EPYC).", "RPBE states of a free atom in the DFT code (1 atoms): 17 s on 8 vCPUs (AMD EPYC).", "RPBE relaxation of a bulk metal in the DFT code (1 atoms): 14 s on 8 vCPUs (AMD EPYC)."]}